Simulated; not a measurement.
{"formula": "Pd6Si5", "space_group": "P2_1/m", "property": "pair of antisites", "of": {"defect": "Pd and Si on each other's sites", "charge": 0}, "method": {"name": "r²SCAN supercell, relaxed in a fixed cell", "program": "dft", "known_error": "It wasn't checked against measurement; in our tests larger cells changed it by up to 0.52 eV, and may change it by more where the two atoms aren't neighbours or leave their sites."}, "notes": ["Two nearby atoms of unlike elements, from among Pd and Si, were exchanged in a supercell of 88 atoms that repeats every 9.2 Å, and all atoms were relaxed in the fixed cell.", "An element's sites are numbered in the order in which the structure lists them."], "values": {"energy_to_exchange_two_nearby_atoms_eV": 1.27}, "structure": {"cell": {"a": 6.273, "b": 3.379, "c": 15.561, "beta": 93.54}, "sites": [["Pd", "2e", 0.0157, 0.25, 0.0726], ["Pd", "2e", 0.3549, 0.25, 0.948], ["Pd", "2e", 0.5117, 0.25, 0.7802], ["Pd", "2e", 0.6909, 0.25, 0.4967], ["Pd", "2e", 0.7839, 0.25, 0.3211], ["Pd", "2e", 0.8384, 0.25, 0.6708], ["Si", "2e", 0.0569, 0.25, 0.4373], ["Si", "2e", 0.1747, 0.25, 0.2169], ["Si", "2e", 0.4497, 0.25, 0.62], ["Si", "2e", 0.7221, 0.25, 0.9275], ["Si", "2e", 0.735, 0.25, 0.1662]], "relaxed_in": "r²SCAN", "starting_structure": "a guess, made by putting other elements into another crystal's structure, and relaxing or resizing it with learned potentials"}, "ground_state": {"method": "r²SCAN", "program": "dft", "energy_above_hull_meV_per_atom": 26, "magnetic_order": "none"}, "notes_on_the_results": {"notes": ["The cheapest pair that stays exchanged is Pd1–Si2 (2.40 Å), whose exchange takes 1.27 eV.", "The mean distance to the atoms that were nearest to each site goes from 2.37 to 2.45 Å with Si on Pd1's site (1 Pd and 3 Si, which end at 2.36 to 2.51 Å) and from 2.49 to 2.77 Å with Pd on Si2's site (1 Si and 4 Pd, which end at 2.36 to 2.88 Å). Those atoms are each site's nearest before the swap, and needn't be so afterwards.", "The swap is set against the supercell relaxed without it, which lies 0.03 eV under the undistorted crystal. A learned potential (PET-OMat) gave DFT its first guesses, and found no other low minimum by pushing the atoms around this pair, leaving aside any in which it goes back. Also relaxed: Pd6–Si2 (2.44 Å), 0.30 eV higher; Pd5–Si1 (2.41 Å), 0.55 eV higher; Pd6–Si1 (2.50 Å), 0.65 eV higher; Pd1–Si5 (2.35 Å), 0.68 eV higher; Pd4–Si1 (2.53 Å), 0.81 eV higher; Pd5–Si5 (2.41 Å), 0.87 eV higher; Pd1–Si4 (2.36 Å), 1.03 eV higher; Pd3–Si2 (2.59 Å), 1.16 eV higher; Pd3–Si5 (2.47 Å), 1.29 eV higher. That comparison is only on the relaxation's coarser k-points. Pd2–Si4 (2.64 Å) doesn't count, since on relaxing one of the two atoms goes back to its own site. Further pairs were relaxed only with that potential, which puts Pd5–Si2 (3.02 Å), Pd4–Si1 (2.49 Å), Pd2–Si2 (4.40 Å) and 28 more higher, though it can misrank them."]}, "run_times": {"this_property": ["The learned potential PET-OMat, relaxations of a supercell with an antisite pair (88 atoms, 42 defect positions): 2.5 min on 16 vCPUs (AMD EPYC).", "r²SCAN relaxation in a fixed cell, 13 runs (88 atoms, 16 k-points): from 71 s (5 steps) to 5.7 min (14 steps) on 16 vCPUs (AMD EPYC), summing to 28 min.", "r²SCAN single point, 27 runs: from 32 s (22 atoms, 480 k-points) to 4.2 min (88 atoms, 120 k-points) on 16 vCPUs (AMD EPYC), summing to 62 min.", "r²SCAN single point (22 atoms, 64 k-points): 22 s on 4 vCPUs (AMD EPYC).", "Together these used 25 vCPU-hours.", "Its runs, timed or not, include those on the perfect crystal."]}}